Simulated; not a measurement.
{"formula": "Sc2NbC2", "space_group": "R-3m", "property": "orbital make-up of the electronic states", "method": {"name": "r²SCAN, with Löwdin's projections of the states", "program": "our DFT code", "known_error": "In our tests on 61 crystals, our DFT code and VASP agreed within 0.05 eV on a centre and 1 point on a share nine times in ten, but another choice of orbitals often changes a share by 10 to 60% of itself, and typically moves a centre by 0.1 eV, or by 0.3 for an early metal's d and 0.7 for a metal's p."}, "notes": ["Our DFT code projects the states on free atoms' orbitals, made orthogonal by Löwdin's method, and our own script averages over energy, so counts and shares are approximate.", "A shell's centre is the mean energy of the middle 80% of its filled states, over all its element's atoms, and its marks are the means around their 10% and 90% points. Its count includes its share of the bonds, so a formally empty shell has one too.", "Energies are from the Fermi level, and states are counted down to −17 eV. A shell may have gaps between its marks, so its centre is a mean and needn't be a level. Weight in a distant band can pull a mark far out, and the centre too.", "Densities of states are of both spins, and are converged to about 5%, except beside narrow peaks and in dips. Those at the Fermi level are averaged over about 0.1 eV, so beside a steep edge they take in its tail.", "The rest of the states lies in shells that aren't named, such as most elements' outer s, or in no orbital, as between the atoms. Most metals' empty p shells aren't projected on, so their neighbours' counts and shares take in part of that weight.", "The d shell of Sc is wide enough to take in part of the neighbours' states, so its weight in the filled states and at the Fermi level can be too high."], "caution": "The crystal's structure or ground state is in some doubt; see the notes after the results.", "values": {"filled_shells": {"Sc 3d": {"electrons_per_atom": 1.8, "centre_eV": -2.06, "lower_mark_eV": null, "upper_mark_eV": -0.2}, "Nb 4d": {"electrons_per_atom": 3.8, "centre_eV": null, "lower_mark_eV": null, "upper_mark_eV": -1.1}, "C 2p": {"electrons_per_atom": 3.3, "centre_eV": -3.13, "lower_mark_eV": -4.7, "upper_mark_eV": -1.5}}, "states_at_the_fermi_level_per_eV_per_atom": 0.39, "mean_states_per_eV_per_atom_in_ranges_from_the_fermi_level": {"−1.5 to 0 eV": 0.42, "−0.3 to 0 eV": 0.52, "0 to 0.3 eV": 0.39, "0 to 1.5 eV": 0.44}, "shares_at_the_fermi_level_percent": {"Sc 3d": 55, "Nb 4d": 23, "C 2p": 12, "the rest": 10}, "states_at_the_fermi_level_per_eV_per_atom_of_its_element": {"Sc 3d": 0.53, "Nb 4d": 0.45, "C 2p": 0.12}}, "structure": {"cell": {"a": 3.231, "c": 24.425}, "sites": [["Sc", "6c", 0, 0, 0.2298], ["Nb", "3a", 0, 0, 0], ["C", "6c", 0, 0, 0.3862]], "relaxed_in": "r²SCAN", "starting_structure": "a guess, made by putting other elements into another crystal's structure, and relaxing or resizing it with learned potentials"}, "ground_state": {"method": "r²SCAN", "program": "our DFT code", "energy_above_hull_meV_per_atom": 23, "magnetic_order": "antiferromagnetic"}, "notes_on_the_results": {"notes": ["Part of Nb 4d lies far down, among the s bands, which pull its lower mark down to −9.4 eV, and can pull its centre too, which comes out at −3.80 eV, so neither is given as a value.", "Part of Sc 3d lies far down, among the s bands, which pull its lower mark down to −6.8 eV, so that isn't given as a value.", "Within 1.5 eV of the Fermi level the density of states, per eV and atom and averaged over about 0.1 eV, is highest (1.12) at +1.10 eV. It stays above half of that from +0.93 to +1.28 eV. Within 1.5 eV of the Fermi level it is lowest (0.16) at +1.45 eV.", "The remaining notes are on the crystal's structure and ground state.", "The crystal lies 23 meV per atom above another structure of this formula, one from our own calculations in space group P-3m1.", "Only some starts reach its moments, and DFT often gives such a metal moments that the real one lacks, so this one's may not be real."]}, "run_times": {"this_property": ["Our DFT code, r²SCAN single point with density of states (5 atoms, 13×13×13 k-mesh, 24×24×24 k-mesh for the density of states, spin-polarised): 73 s on 16 vCPUs (AMD EPYC)."]}}